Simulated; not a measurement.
{"material": "C2/m Ga₂O₃(100) on Fm-3m MgSe(100)", "family": "junctions of semiconductors and insulators", "design": {"substrate": "MgSe", "film": "Ga2O3", "fit": 1}, "method": "One abrupt interface between two stoichiometric slabs in vacuum, at 0 K, with the film strained to the substrate. Indices are on the axes of each space group's standard setting. Each crystal was relaxed beforehand in r²SCAN+rVV10 in VASP. The learned potential PET-MAD ranked its faces and endings, and with D3 chose the arrangement, and but for magnetic metals and some other magnets set the film's thinning and inner displacements and each slab's far face, which DFT holds as they are. r²SCAN+rVV10 in our DFT code (PAW, 480 eV, dipole correction) relaxed up to 6 Å on each side of the interface, and the same atoms of each slab alone, for up to three pairs of endings. The values are those of the pair with the highest work of separation less the cost of its two cuts, which is the potential's less what the bare slabs gain in DFT. Band edges are those of the unstrained bulk crystals in HSE06, plus any spin–orbit shift from r²SCAN in VASP, lined up by the atoms' potentials in each slab's middle, and followed to the interface along any field there.", "check_against_measurements": {"summary": "The valence offsets were compared with published measurements on 103 pairs, whatever face was measured, and the conduction offsets on 40, many of them derived from measured gaps. They were 0.91 and 0.93 eV off (root mean square). Half of the valence offsets were within 0.38 eV, but 19 missed by over 1 eV, and the worst by 3.9 eV. Sorted afterwards, those with a face that is said to be made neutral by a partly filled plane, or with a warning of a field, did no better than predicting no change, and those with a gap of over 6 eV were about 1.2 eV off. The work and the dipole are unchecked. About a fifth of the library was added after this comparison: most of its magnets, ordered alloys and semimetals, every crystal of over 24 atoms, and those with Pr, Nd or a noble gas.", "properties": {"valence offset": {"bar": "missed, with a mean error in a change of 0.92 eV, against a bar of 0.35 and 1.76 for predicting no change", "least_change_taken_as_resolved": "0.95 eV"}, "conduction offset": {"bar": "missed, with a mean error in a change of 0.70 eV, against a bar of 0.35 and 1.42 for predicting no change", "least_change_taken_as_resolved": "0.95 eV"}}}, "known_limit": "Our DFT code often warns that a k-mesh, which is shifted off Γ, lacks the crystal's symmetry. For 107 bulk crystals with that warning, the HSE06 gaps were within 0.1 eV of VASP's. Its effect on the slabs is untested.", "warnings": ["Nothing tests how far the two crystals would react in time, or whether this interface could be grown. Other faces, endings or oxygen contents can give very different values."], "substrate": {"formula": "MgSe", "space_group": "Fm-3m", "lattice_lengths_A": [5.451, 5.451, 5.451], "face": "(100)", "cells_in_the_ending": 1, "outer_planes_before_relaxing": "MgSe, MgSe at 2.7 Å", "on_the_relaxed_bare_face": "each element's outermost atom lies at a depth of 0.0 Å for Se and 0.2 Å for Mg", "hse06_gap_eV": 2.54, "r2scan_rvv10_gap_without_spin_orbit_coupling_eV": 2.47, "spin_orbit_coupling_included": true, "bare_ionisation_energy_eV": 5.5, "bare_electron_affinity_eV": 2.96}, "film": {"formula": "Ga2O3", "space_group": "C2/m", "lattice_lengths_A": [12.235, 3.04, 5.807], "face": "(100)", "cells_in_the_ending": 1, "outer_planes_before_relaxing": "GaO₂, Ga at 1.0 Å, O₂ at 2.1 Å", "on_the_relaxed_bare_face": "each element's outermost atom lies at a depth of 0.0 Å for O and 0.3 Å for Ga", "note": "The lattice lengths are the unstrained crystal's, and the bare levels the strained film's.", "hse06_gap_eV": 4.17, "r2scan_rvv10_gap_without_spin_orbit_coupling_eV": 2.97, "spin_orbit_coupling_included": true, "bare_ionisation_energy_eV": 8.09, "bare_electron_affinity_eV": 3.92}, "fit": "4 cells of Ga₂O₃(100) on 5 of MgSe(100), with [021] along [01-3], in 74.3 Å² and 230 atoms; the film is strained by +5.0% and +0.2% in the plane and −2.9% along its normal", "values": {"valence_offset_eV": -2.62, "conduction_offset_eV": -0.99, "work_of_separation_J_per_m2": 0.47, "shortest_distance_across_A": 2.07, "interface_dipole_eV": -0.03, "alignment": "staggered (type II), with the lower conduction edge in Ga₂O₃ and the higher valence edge in MgSe"}, "standard_errors": {}, "definitions": {"valence_offset_eV": "The film's valence edge less the substrate's.", "conduction_offset_eV": "The film's conduction edge less the substrate's.", "work_of_separation_J_per_m2": "The energy to part the interface into two relaxed slabs, with the film still strained.", "shortest_distance_across_A": "The shortest distance between an atom of the substrate and one of the film.", "interface_dipole_eV": "How far joining raises the film's levels against the substrate's, from where a common vacuum level puts them."}, "search": ["the learned potential PET-MAD, with D3's dispersion, relaxed 32 placings, and has a work of separation of 0.47 J/m² for this one", "MgSe ends, before relaxing and in one cell of its face, in MgSe, MgSe at 2.7 Å", "Ga₂O₃ ends, before relaxing and in one cell of its face, in GaO₂, Ga at 1.0 Å, O₂ at 2.1 Å"], "other_endings": [], "bonding": "shortest distance across 2.07 Å (O–Mg, the film's atom first); contacts within 1.17 times their covalent radii and 0.7 Å of both atoms' shortest: O–Mg 4.0 per nm² at 2.07–2.16 Å, Ga–Se 2.7 per nm² at 2.52–2.65 Å", "structure": {"cell_A": [[3.854, 7.709, 0.0], [-7.709, 3.854, 0.0], [0.0, 0.0, 53.76]], "symbols": "Mg Se Mg Se Mg Se Mg Se Mg Se Mg Se Mg Se Mg Se Mg Se Mg Se Mg Se Mg Se Mg Se Mg Se Mg Se Mg Se Mg Se Mg Se Mg Se Mg Se Mg Se Mg Se Mg Se Mg Se Mg Se Mg Se Mg Se Mg Se Mg Se Mg Se Mg Se Mg Se Mg Se Mg Se Mg Se O O Ga Ga O O Ga Ga O O O O Ga Ga O O Ga Ga O O O O Ga Ga O O Ga Ga O O O O Ga Ga O O Ga Ga O O O O Ga Ga O O Ga Ga O O O O Ga Ga O O Ga Ga O O O O Ga Ga O O Ga Ga O O O O Ga Ga O O Ga Ga O O O O Ga Ga O O Ga Ga O O O O Ga Ga O O Ga Ga O O O O Ga Ga O O Ga Ga O O O O Ga Ga O O Ga Ga O O O O Ga Ga O O Ga Ga O O O O Ga Ga O O Ga Ga O O O O Ga Ga O O Ga Ga O O O O Ga Ga O O Ga Ga O O", "substrate_atoms": 70, "positions_from_the_learned_potential_A": [[-3.85, 7.71, 6.96], [-1.92, 5.77, 6.75], [-1.93, 5.78, 9.48], [-3.86, 7.71, 9.59], [-3.85, 7.71, 12.28], [-1.93, 5.78, 12.28], [-1.93, 5.78, 15.0], [-3.85, 7.71, 15.0], [-3.85, 7.71, 17.73], [-1.93, 5.78, 17.73], [-1.9, 5.75, 20.43], [-3.84, 7.7, 20.4], [-3.87, 3.74, 23.43], [-1.98, 5.69, 23.28], [-3.85, 11.56, 6.96], [-1.92, 9.63, 6.75], [-1.93, 9.64, 9.48], [3.85, 7.71, 9.59], [-3.85, 11.56, 12.28], [-1.93, 9.64, 12.28], [-1.93, 9.64, 15.0], [-3.85, 11.56, 15.0], [-3.85, 11.56, 17.73], [-1.93, 9.64, 17.73], [-1.88, 9.62, 20.45], [-0.01, 0.01, 20.36], [-4.02, 7.78, 23.0], [-2.02, 9.62, 23.07], [0.01, 3.85, 6.96], [-5.78, 5.77, 6.75], [-5.78, 5.78, 9.48], [-0.0, 3.85, 9.59], [0.0, 3.85, 12.28], [-5.78, 5.78, 12.28], [-5.78, 5.78, 15.0], [0.0, 3.85, 15.0], [0.0, 3.85, 17.73], [-5.78, 5.78, 17.73], [-5.76, 5.79, 20.48], [-0.01, 3.86, 20.46], [-7.67, 3.92, 22.93], [-5.72, 5.8, 23.12], [0.01, 7.71, 6.96], [1.93, 5.77, 6.75], [1.93, 5.78, 9.48], [-0.0, 7.71, 9.59], [0.0, 7.71, 12.28], [1.93, 5.78, 12.28], [1.93, 5.78, 15.0], [0.0, 7.71, 15.0], [0.0, 7.71, 17.73], [1.93, 5.78, 17.73], [1.85, 5.82, 20.5], [-0.01, 7.72, 20.48], [0.1, 3.93, 23.4], [1.86, 5.91, 23.16], [-3.85, 3.85, 6.96], [-1.92, 1.92, 6.75], [-1.93, 1.93, 9.48], [-3.86, 3.85, 9.59], [-3.85, 3.85, 12.28], [-1.93, 1.93, 12.28], [-1.93, 1.93, 15.0], [-3.85, 3.85, 15.0], [-3.85, 3.85, 17.73], [-1.93, 1.93, 17.73], [-1.92, 1.96, 20.51], [-3.82, 3.84, 20.5], [-0.26, 7.66, 23.62], [-1.78, 1.92, 23.38], [-1.56, 5.35, 47.01], [-4.89, 4.24, 47.0], [-6.6, 5.28, 46.74], [-3.23, 4.8, 46.25], [-3.7, 6.25, 45.2], [-0.84, 7.2, 44.86], [-6.11, 3.83, 43.85], [-2.85, 3.32, 43.26], [-4.5, 4.37, 43.12], [-1.96, 5.22, 43.07], [-3.62, 6.26, 41.28], [-0.08, 4.26, 41.21], [-1.75, 5.31, 41.12], [-5.22, 5.74, 40.41], [-4.69, 4.31, 39.38], [-1.87, 5.26, 39.22], [-2.31, 6.72, 38.18], [-4.81, 4.26, 37.47], [-6.48, 5.31, 37.38], [-3.91, 6.2, 37.31], [-4.59, 4.33, 35.51], [-2.01, 5.22, 35.45], [-3.69, 6.27, 35.36], [-6.19, 3.81, 34.64], [-6.62, 5.27, 33.61], [-3.81, 6.22, 33.45], [-3.28, 4.79, 32.41], [-0.0, 4.25, 31.7], [-1.67, 5.31, 31.61], [-4.88, 4.27, 31.54], [-6.56, 5.35, 29.75], [-2.97, 3.31, 29.68], [-4.65, 4.34, 29.62], [-2.34, 6.61, 28.9], [-1.86, 5.24, 27.67], [-4.77, 4.35, 27.73], [-5.24, 5.74, 26.62], [-2.21, 5.18, 25.77], [-3.63, 6.48, 25.87], [-0.91, 7.5, 25.58], [-0.6, 2.46, 47.01], [-0.08, 9.06, 47.0], [-1.79, 10.1, 46.74], [-2.26, 1.91, 46.25], [-2.74, 3.35, 45.2], [0.12, 4.31, 44.86], [-1.29, 8.65, 43.85], [1.97, 8.14, 43.26], [0.32, 9.19, 43.12], [-0.99, 2.33, 43.07], [-2.66, 3.37, 41.28], [-6.83, 5.22, 41.21], [-0.79, 2.42, 41.12], [-4.26, 2.85, 40.41], [0.13, 9.13, 39.38], [-0.91, 2.37, 39.22], [-1.34, 3.83, 38.18], [0.01, 9.07, 37.47], [-1.67, 10.13, 37.38], [-2.94, 3.31, 37.31], [0.23, 9.15, 35.51], [-1.05, 2.33, 35.45], [-2.72, 3.38, 35.36], [-1.37, 8.63, 34.64], [-1.81, 10.09, 33.61], [-2.84, 3.33, 33.45], [-2.31, 1.9, 32.41], [-6.75, 5.22, 31.7], [-0.71, 2.42, 31.61], [-0.06, 9.09, 31.54], [-1.68, 10.12, 29.76], [1.77, 8.1, 29.66], [0.16, 9.18, 29.6], [-1.4, 3.83, 28.82], [-0.92, 2.37, 27.8], [0.09, 9.2, 27.68], [-4.45, 2.87, 26.69], [-0.69, 2.16, 25.91], [-3.36, 3.69, 25.43], [-0.1, 4.02, 25.53], [-3.49, 11.13, 47.01], [0.89, 6.17, 47.0], [-0.82, 7.21, 46.74], [2.56, 6.72, 46.25], [2.08, 8.17, 45.2], [-6.62, 5.27, 44.86], [-0.33, 5.76, 43.85], [-4.78, 9.1, 43.26], [1.28, 6.3, 43.12], [-3.89, 11.0, 43.07], [2.16, 8.19, 41.28], [-2.01, 10.04, 41.21], [-3.68, 11.09, 41.12], [0.56, 7.67, 40.41], [1.09, 6.24, 39.38], [-3.8, 11.04, 39.22], [-0.38, 0.94, 38.18], [0.97, 6.18, 37.47], [-0.7, 7.24, 37.38], [1.88, 8.13, 37.31], [1.19, 6.26, 35.51], [-3.94, 11.0, 35.45], [2.1, 8.2, 35.36], [-0.41, 5.74, 34.64], [-0.84, 7.2, 33.61], [1.97, 8.15, 33.45], [2.51, 6.72, 32.41], [-1.93, 10.04, 31.7], [-3.6, 11.09, 31.61], [0.91, 6.2, 31.54], [-0.75, 7.18, 29.72], [-4.98, 9.02, 29.7], [1.08, 6.23, 29.57], [-0.47, 0.98, 28.97], [-3.8, 11.02, 28.11], [0.9, 6.16, 27.61], [0.57, 7.72, 26.7], [-3.87, 10.92, 26.27], [2.26, 8.12, 25.99], [-6.82, 4.99, 25.88], [-2.53, 8.24, 47.01], [-5.86, 7.13, 47.0], [0.14, 4.32, 46.74], [-4.19, 7.69, 46.25], [-4.66, 9.14, 45.2], [-1.8, 10.09, 44.86], [0.63, 2.87, 43.85], [-3.81, 6.21, 43.26], [-5.46, 7.26, 43.12], [-2.92, 8.11, 43.07], [-4.59, 9.15, 41.28], [-1.04, 7.15, 41.21], [-2.72, 8.2, 41.12], [1.52, 4.78, 40.41], [-5.65, 7.2, 39.38], [-2.84, 8.15, 39.22], [-3.27, 9.61, 38.18], [-5.78, 7.15, 37.47], [0.26, 4.35, 37.38], [-4.87, 9.09, 37.31], [-5.56, 7.22, 35.51], [-2.98, 8.11, 35.45], [-4.65, 9.16, 35.36], [0.55, 2.85, 34.64], [0.12, 4.31, 33.61], [-4.77, 9.11, 33.45], [-4.24, 7.68, 32.41], [-0.96, 7.15, 31.7], [-2.64, 8.2, 31.61], [-5.84, 7.16, 31.54], [0.17, 4.35, 29.71], [-3.96, 6.16, 29.67], [-5.66, 7.2, 29.57], [-3.33, 9.54, 29.08], [-2.76, 8.15, 28.01], [-5.85, 7.15, 27.63], [1.44, 4.74, 26.55], [-2.78, 8.2, 26.15], [-4.57, 9.12, 25.95], [-2.21, 10.01, 26.03]], "relaxed_positions_A": [[-3.85, 7.71, 6.96], [-1.92, 5.77, 6.75], [-1.93, 5.78, 9.48], [-3.86, 7.71, 9.59], [-3.85, 7.71, 12.28], [-1.93, 5.78, 12.28], [-1.93, 5.78, 15.0], [-3.85, 7.71, 15.0], [-3.85, 7.71, 17.73], [-1.93, 5.78, 17.73], [-1.9, 5.75, 20.41], [-3.84, 7.7, 20.41], [-3.87, 3.74, 23.44], [-1.98, 5.68, 23.29], [-3.85, 11.56, 6.96], [-1.92, 9.63, 6.75], [-1.93, 9.64, 9.48], [3.85, 7.71, 9.59], [-3.85, 11.56, 12.28], [-1.93, 9.64, 12.28], [-1.93, 9.64, 15.0], [-3.85, 11.56, 15.0], [-3.85, 11.56, 17.73], [-1.93, 9.64, 17.73], [-1.89, 9.62, 20.45], [-0.01, 0.02, 20.38], [-4.0, 7.77, 23.0], [-2.02, 9.61, 23.1], [0.01, 3.85, 6.96], [-5.78, 5.77, 6.75], [-5.78, 5.78, 9.48], [-0.0, 3.85, 9.59], [0.0, 3.85, 12.28], [-5.78, 5.78, 12.28], [-5.78, 5.78, 15.0], [0.0, 3.85, 15.0], [0.0, 3.85, 17.73], [-5.78, 5.78, 17.73], [-5.76, 5.79, 20.48], [-0.01, 3.85, 20.49], [-7.66, 3.9, 22.93], [-5.72, 5.8, 23.16], [0.01, 7.71, 6.96], [1.93, 5.77, 6.75], [1.93, 5.78, 9.48], [-0.0, 7.71, 9.59], [0.0, 7.71, 12.28], [1.93, 5.78, 12.28], [1.93, 5.78, 15.0], [0.0, 7.71, 15.0], [0.0, 7.71, 17.73], [1.93, 5.78, 17.73], [1.86, 5.8, 20.5], [-0.01, 7.72, 20.52], [0.11, 3.93, 23.4], [1.88, 5.91, 23.19], [-3.85, 3.85, 6.96], [-1.92, 1.92, 6.75], [-1.93, 1.93, 9.48], [-3.86, 3.85, 9.59], [-3.85, 3.85, 12.28], [-1.93, 1.93, 12.28], [-1.93, 1.93, 15.0], [-3.85, 3.85, 15.0], [-3.85, 3.85, 17.73], [-1.93, 1.93, 17.73], [-1.93, 1.95, 20.45], [-3.82, 3.84, 20.53], [-0.25, 7.65, 23.61], [-1.75, 1.92, 23.44], [-1.57, 5.35, 47.0], [-4.9, 4.24, 46.98], [-6.61, 5.27, 46.73], [-3.23, 4.79, 46.23], [-3.71, 6.24, 45.18], [-0.85, 7.19, 44.85], [-6.12, 3.83, 43.84], [-2.86, 3.31, 43.25], [-4.51, 4.37, 43.1], [-1.96, 5.22, 43.06], [-3.63, 6.26, 41.27], [-0.09, 4.26, 41.2], [-1.76, 5.31, 41.11], [-5.23, 5.74, 40.4], [-4.7, 4.31, 39.36], [-1.88, 5.25, 39.2], [-2.31, 6.71, 38.17], [-4.82, 4.25, 37.45], [-6.49, 5.3, 37.37], [-3.91, 6.19, 37.3], [-4.6, 4.33, 35.5], [-2.02, 5.22, 35.43], [-3.69, 6.27, 35.34], [-6.2, 3.81, 34.63], [-6.63, 5.27, 33.59], [-3.81, 6.21, 33.43], [-3.28, 4.79, 32.4], [-0.01, 4.25, 31.69], [-1.68, 5.3, 31.6], [-4.88, 4.26, 31.53], [-6.56, 5.35, 29.75], [-2.97, 3.31, 29.68], [-4.66, 4.34, 29.6], [-2.35, 6.6, 28.88], [-1.87, 5.23, 27.68], [-4.78, 4.35, 27.72], [-5.24, 5.74, 26.6], [-2.19, 5.18, 25.75], [-3.62, 6.48, 25.88], [-0.92, 7.49, 25.59], [-0.61, 2.46, 47.0], [-0.08, 9.06, 46.98], [-1.79, 10.09, 46.73], [-2.27, 1.9, 46.23], [-2.74, 3.35, 45.18], [0.12, 4.3, 44.85], [-1.3, 8.65, 43.84], [1.96, 8.13, 43.25], [0.31, 9.18, 43.1], [-1.0, 2.33, 43.06], [-2.67, 3.37, 41.27], [-6.83, 5.22, 41.2], [-0.8, 2.42, 41.11], [-4.27, 2.85, 40.4], [0.12, 9.13, 39.36], [-0.92, 2.36, 39.2], [-1.35, 3.82, 38.17], [-0.0, 9.07, 37.45], [-1.67, 10.12, 37.37], [-2.95, 3.3, 37.3], [0.22, 9.15, 35.5], [-1.06, 2.33, 35.43], [-2.73, 3.38, 35.34], [-1.38, 8.63, 34.63], [-1.81, 10.09, 33.59], [-2.85, 3.32, 33.43], [-2.32, 1.89, 32.4], [-6.75, 5.21, 31.69], [-0.72, 2.41, 31.6], [-0.06, 9.08, 31.53], [-1.68, 10.12, 29.76], [1.77, 8.1, 29.66], [0.16, 9.18, 29.58], [-1.41, 3.82, 28.8], [-0.93, 2.37, 27.79], [0.09, 9.19, 27.68], [-4.45, 2.88, 26.68], [-0.71, 2.15, 25.87], [-3.36, 3.7, 25.44], [-0.1, 4.03, 25.55], [-3.5, 11.13, 47.0], [0.88, 6.16, 46.98], [-0.83, 7.2, 46.73], [2.55, 6.72, 46.23], [2.08, 8.17, 45.18], [-6.63, 5.27, 44.85], [-0.34, 5.76, 43.84], [-4.78, 9.09, 43.25], [1.27, 6.29, 43.1], [-3.89, 11.0, 43.06], [2.15, 8.18, 41.27], [-2.02, 10.04, 41.2], [-3.69, 11.09, 41.11], [0.55, 7.66, 40.4], [1.08, 6.23, 39.36], [-3.81, 11.03, 39.2], [-0.39, 0.93, 38.17], [0.96, 6.18, 37.45], [-0.71, 7.23, 37.37], [1.87, 8.12, 37.3], [1.18, 6.26, 35.5], [-3.95, 11.0, 35.43], [2.09, 8.2, 35.34], [-0.42, 5.73, 34.63], [-0.85, 7.2, 33.59], [1.97, 8.14, 33.43], [2.5, 6.71, 32.4], [-1.93, 10.03, 31.69], [-3.61, 11.08, 31.6], [0.9, 6.19, 31.53], [-0.76, 7.17, 29.72], [-4.99, 9.01, 29.71], [1.08, 6.23, 29.55], [-0.48, 0.97, 28.94], [-3.81, 11.01, 28.11], [0.89, 6.15, 27.62], [0.56, 7.71, 26.69], [-3.87, 10.91, 26.26], [2.26, 8.1, 26.02], [-6.83, 4.99, 25.9], [-2.53, 8.24, 47.0], [-5.87, 7.13, 46.98], [0.13, 4.31, 46.73], [-4.2, 7.68, 46.23], [-4.67, 9.13, 45.18], [-1.81, 10.08, 44.85], [0.63, 2.87, 43.84], [-3.82, 6.2, 43.25], [-5.47, 7.26, 43.1], [-2.93, 8.11, 43.06], [-4.59, 9.15, 41.27], [-1.05, 7.15, 41.2], [-2.72, 8.2, 41.11], [1.52, 4.77, 40.4], [-5.66, 7.2, 39.36], [-2.84, 8.14, 39.2], [-3.28, 9.61, 38.17], [-5.78, 7.14, 37.45], [0.25, 4.34, 37.37], [-4.88, 9.08, 37.3], [-5.56, 7.22, 35.5], [-2.98, 8.11, 35.43], [-4.66, 9.16, 35.34], [0.55, 2.84, 34.63], [0.11, 4.31, 33.59], [-4.78, 9.11, 33.43], [-4.25, 7.68, 32.4], [-0.97, 7.14, 31.69], [-2.64, 8.19, 31.6], [-5.85, 7.16, 31.53], [0.17, 4.34, 29.71], [-3.96, 6.16, 29.69], [-5.66, 7.19, 29.55], [-3.33, 9.53, 29.06], [-2.76, 8.14, 28.01], [-5.84, 7.15, 27.63], [1.44, 4.73, 26.54], [-2.78, 8.2, 26.14], [-4.56, 9.12, 25.97], [-2.21, 10.01, 26.05]], "largest_force_eV_per_A": 0.019}, "run_times": ["structure search with the learned potential PET-MAD and D3 (230 atoms): 723 s on 16 vCPUs (AMD EPYC).", "r²SCAN+rVV10 potentials and edges of a bulk crystal in our DFT code, 2 runs (2 to 10 atoms): 5 to 6 s each on 16 vCPUs (AMD EPYC).", "HSE06 band edges of a bulk crystal in our DFT code, 2 runs (2 to 10 atoms): 6 to 10 s each on 16 vCPUs (AMD EPYC).", "r²SCAN+rVV10 relaxation of a slab in our DFT code, 3 runs (70 to 230 atoms): 47 to 794 s each on 16 vCPUs (AMD EPYC).", "r²SCAN+rVV10 single point of a slab in our DFT code (230 atoms): 444 s on 60 vCPUs (Intel Xeon).", "r²SCAN+rVV10 single point of a slab in our DFT code, 2 runs (70 to 160 atoms): 69 to 160 s each on 16 vCPUs (AMD EPYC)."]}